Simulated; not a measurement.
{"formula": "Na4BiInO6", "space_group": "C2", "property": "effective masses", "method": {"name": "r²SCAN without spin–orbit coupling or phonons, as the bare bands' conductivity masses, averaged over each edge's carriers at 300 K", "program": "The DFT code and BoltzTraP2 26.3.1", "known_error": "We have no test on bands as narrow as its holes', whose masses depend strongly on the functional, and whose real carriers often hop as small polarons, while in our tests the electrons' masses of 12 semiconductors were 8% off HSE06's."}, "notes": ["A carrier's mass is the harmonic mean over directions.", "The distance to the next band is the least at one k-point, among the states within 0.1 eV of the edge.", "Coordinates of k are in the reciprocal axes of the conventional cell.", "The remaining notes are on the crystal's structure and ground state.", "The gap of an oxide of Zn, Cd, In or tetravalent Sn in r²SCAN is often half the real one."], "caution": "Some of these results are doubtful; see the notes after them.", "values": {"electron_mass_mₑ": 0.41, "electron_masses_by_direction_mₑ": {"at 9° from a": 0.39, "along b": 0.4, "at 9° from the normal to the ab plane": 0.45}, "electron_density_of_states_mass_mₑ": 0.4, "effective_density_of_conduction_states_at_300_K_per_cm3": 6.4e+18, "conduction_bottom_at": "Γ", "distance_to_the_next_conduction_band_eV": 3.75, "hole_mass_mₑ": 11, "hole_masses_by_direction_mₑ": {"at 3° from the normal to the bc plane": 8.0, "along b": 12, "at 3° from c": 16}, "hole_density_of_states_mass_mₑ": 24, "effective_density_of_valence_states_at_300_K_per_cm3": 3e+21, "valence_top_at": "near k = (0.33, 1, −0.33)", "distance_to_the_next_valence_band_eV": 0.0}, "structure": {"cell": {"a": 5.667, "b": 9.795, "c": 5.787, "beta": 109.36}, "sites": [["Na", "2a", 0, 0, 0], ["Na", "2a", 0, 0.3178, 0], ["Na", "2a", 0, 0.6609, 0], ["Na", "2b", 0, 0.1593, 0.5], ["Bi", "2b", 0, 0.492, 0.5], ["In", "2b", 0, 0.8265, 0.5], ["O", "4c", 0.2113, 0.6548, 0.7197], ["O", "4c", 0.2369, 0.4804, 0.2826], ["O", "4c", 0.2486, 0.3431, 0.7199]], "relaxed_in": "r²SCAN", "starting_structure": "a guess, made by putting other elements into another crystal's structure, and relaxing or resizing it with learned potentials"}, "ground_state": {"method": "r²SCAN", "program": "dft", "energy_above_hull_meV_per_atom": 0, "magnetic_order": "none"}, "notes_on_the_results": {"notes": ["HSE06 puts the valence top near k = (0.16, 0.37, −0.39), so the holes' masses may differ from these."]}, "run_times": {"this_property": ["r²SCAN single point with band energies, 2 runs (12 atoms, 63 k-points): 16 s (bands at 1 k-point) and 24 s (bands at 107 k-points) on 4 vCPUs (Intel Xeon).", "r²SCAN single point with band energies, 4 runs (12 atoms, 63 k-points): from 9 s (bands at 168 k-points) to 23 s (bands at 320 k-points) on 16 vCPUs, summing to 75 s.", "BoltzTraP2, band interpolation and Boltzmann transport (12 atoms, 7 bands, 528 irreducible k-points): 13 s on 4 vCPUs (AMD EPYC).", "Together these used 24 vCPU-minutes."]}}